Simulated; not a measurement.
{"formula": "Hf4Pd15In", "space_group": "P4/mmm", "property": "orbital make-up of the electronic states", "method": {"name": "r²SCAN, with Löwdin's projections of the states", "program": "our DFT code", "known_error": "In our tests on 61 crystals, our DFT code and VASP agreed within 0.05 eV on a centre and 1 point on a share nine times in ten, but another choice of orbitals often changes a share by 10 to 60% of itself, and typically moves a centre by 0.1 eV, or by 0.3 for an early metal's d and 0.7 for a metal's p."}, "notes": ["Our DFT code projects the states on free atoms' orbitals, made orthogonal by Löwdin's method, and our own script averages over energy, so counts and shares are approximate.", "A shell's centre is the mean energy of the middle 80% of its filled states, over all its element's atoms, and its marks are the means around their 10% and 90% points. Its count includes its share of the bonds, so a formally empty shell has one too.", "Energies are from the Fermi level, and states are counted down to −12 eV, or −17 for Hf 5d, In 5s and In 5p. A shell may have gaps between its marks, so its centre is a mean and needn't be a level. Weight in a distant band can pull a mark far out, and the centre too.", "Densities of states are of both spins, and are converged to about 5%, except beside narrow peaks and in dips. Those at the Fermi level are averaged over about 0.1 eV, so beside a steep edge they take in its tail.", "These states are calculated without spin–orbit coupling, which would split Hf 5d and In 5p."], "caution": "Some of these results are doubtful; see the notes after them.", "values": {"filled_shells": {"Hf 5d": {"electrons_per_atom": 2.7, "centre_eV": -3.44, "lower_mark_eV": -5.5, "upper_mark_eV": -1.0}, "Pd 4d": {"electrons_per_atom": 9.3, "centre_eV": -3.29, "lower_mark_eV": -5.2, "upper_mark_eV": -1.4}, "In 5s": {"electrons_per_atom": 1.2, "centre_eV": -5.67, "lower_mark_eV": -8.0, "upper_mark_eV": -0.9}, "In 5p": {"electrons_per_atom": 1.9, "centre_eV": -3.8, "lower_mark_eV": -5.9, "upper_mark_eV": -1.1}}, "states_at_the_fermi_level_per_eV_per_atom": 0.094, "mean_states_per_eV_per_atom_in_ranges_from_the_fermi_level": {"−1.5 to 0 eV": 0.68, "−0.3 to 0 eV": 0.14, "0 to 0.3 eV": 0.065, "0 to 1.5 eV": 0.43}, "shares_at_the_fermi_level_percent": {"Hf 5d": 25, "Pd 4d": 22, "In 5p": 9, "In 5s": 2, "the rest": 41}, "states_at_the_fermi_level_per_eV_per_atom_of_its_element": {"Hf 5d": 0.12, "Pd 4d": 0.027, "In 5s": 0.042, "In 5p": 0.18}}, "structure": {"cell": {"a": 3.982, "c": 19.944}, "sites": [["Hf", "2g", 0, 0, 0.1976], ["Hf", "2g", 0, 0, 0.3994], ["Pd", "1c", 0.5, 0.5, 0], ["Pd", "2e", 0, 0.5, 0.5], ["Pd", "2h", 0.5, 0.5, 0.2022], ["Pd", "2h", 0.5, 0.5, 0.401], ["Pd", "4i", 0, 0.5, 0.1031], ["Pd", "4i", 0, 0.5, 0.3015], ["In", "1a", 0, 0, 0]], "relaxed_in": "r²SCAN", "starting_structure": "a guess, made by putting other elements into another crystal's structure, and relaxing or resizing it with learned potentials"}, "ground_state": {"method": "r²SCAN", "program": "our DFT code", "energy_above_hull_meV_per_atom": 0, "magnetic_order": "none"}, "notes_on_the_results": {"notes": ["Within 1.5 eV of the Fermi level the density of states, per eV and atom and averaged over about 0.1 eV, is highest (1.51) at +1.40 eV. Within 1.5 eV of the Fermi level it is lowest (0.058) at +0.20 eV.", "The rest of the states lies in shells that aren't named, such as most elements' outer s, or in no orbital, as between the atoms. At the Fermi level it is so large that the named shells are a poor description. Most metals' empty p shells aren't projected on, so their neighbours' counts and shares take in part of that weight."]}, "run_times": {"this_property": ["Our DFT code, r²SCAN single point with density of states (20 atoms, 243 k-points, 1,156-point k-mesh for the density of states): 70 s on 16 vCPUs (Intel Xeon)."]}}